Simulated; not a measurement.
{"material": "amorphous Si₆₂Mg₃₁Ti₇ oxide", "family": "silicate, aluminate and oxynitride glasses", "design": {"Al": 0, "Mg": 31, "Sr": 0, "La": 0, "Y": 0, "Sc": 0, "Ta": 0, "Ti": 7, "nitrogen": 0}, "nominal_atomic_percent": {"Si": 23.05, "Mg": 11.52, "Ti": 2.6, "O": 62.83}, "method": "One small cell of this glass, which a learned potential quenched from the melt. r²SCAN in the DFT code relaxed the atoms without spin, in a cell whose volume the potential had set, and HSE06 was run on the result. A gap lies between a cell's highest filled and lowest empty levels at Γ, so tail and defect states count. The formation energy is from the elements' crystals and O₂ and N₂ molecules, with no correction. The quench is many orders of magnitude faster than any real melt's, and the glass has no hydrogen or pores, so a deposited film may be denser or lighter. This composition may crystallise or unmix when it is really melted.", "check_against_measurements": "None of these values has been checked against measurements.", "atoms_in_the_cell": {"Mg": 9, "O": 49, "Si": 18, "Ti": 2}, "shows_crystalline_order": false, "formation_energy_ev_per_atom": -2.933, "r2scan_gap_ev": 4.3, "hse06_gap_ev": 5.587, "relaxation": {"converged": true, "steps": 7, "energy_change_ev": -0.099, "largest_force_left_ev_per_angstrom": 0.054}, "structure_from_the_learned_potential": {"cubic_cell_side_angstrom": 10.227, "positions_angstrom": {"Mg": [[4.873, 6.406, 0.469], [2.177, 1.15, 4.731], [3.727, 1.541, 7.347], [4.512, 7.92, 7.59], [8.076, 6.553, 9.329], [1.418, 2.199, 1.525], [9.342, 4.261, 1.458], [7.232, 6.689, 2.067], [7.419, 9.663, 7.579]], "O": [[5.883, 3.85, 4.914], [3.969, 1.932, 5.166], [0.389, 8.575, 9.6], [8.321, 4.759, 5.274], [9.901, 6.858, 4.894], [5.705, 9.149, 4.059], [8.715, 7.437, 0.832], [0.7, 8.746, 1.982], [6.209, 5.936, 9.261], [3.413, 4.352, 4.394], [8.541, 8.065, 8.099], [4.546, 6.013, 7.09], [7.53, 0.722, 0.784], [8.474, 0.764, 3.217], [0.11, 5.561, 7.101], [9.846, 2.638, 7.485], [6.891, 3.945, 7.266], [7.562, 3.018, 2.174], [9.734, 2.175, 1.27], [9.067, 4.816, 9.696], [6.128, 8.453, 6.608], [2.128, 6.37, 5.45], [6.042, 5.063, 1.57], [8.703, 5.607, 2.831], [2.735, 2.312, 0.151], [2.575, 6.148, 2.751], [4.93, 2.879, 2.745], [5.88, 2.67, 0.254], [2.63, 9.718, 0.546], [7.415, 7.223, 4.421], [3.279, 8.885, 2.981], [3.229, 4.997, 0.417], [4.405, 6.939, 4.312], [0.819, 8.058, 7.0], [7.922, 9.733, 5.447], [1.846, 0.775, 2.829], [1.102, 4.131, 1.857], [10.088, 1.063, 5.294], [4.21, 7.914, 9.571], [1.005, 6.477, 0.717], [6.619, 0.902, 8.493], [5.088, 0.111, 0.264], [3.777, 9.969, 8.184], [1.869, 1.317, 6.72], [7.743, 2.13, 5.441], [4.095, 3.477, 8.42], [9.816, 0.051, 7.71], [1.59, 4.143, 8.867], [5.476, 7.604, 1.944]], "Si": [[6.755, 8.567, 5.141], [3.137, 5.933, 4.273], [0.284, 1.299, 6.9], [0.07, 7.817, 0.786], [3.893, 9.507, 9.748], [4.702, 8.151, 3.23], [8.533, 0.893, 4.804], [2.121, 9.578, 2.072], [6.039, 3.472, 1.68], [8.617, 6.056, 4.358], [2.946, 3.656, 9.594], [8.363, 1.602, 1.827], [10.036, 8.693, 8.115], [6.267, 1.118, 10.03], [0.711, 6.691, 6.119], [7.24, 3.648, 5.734], [4.545, 3.183, 4.314], [1.957, 5.414, 1.466]], "Ti": [[5.439, 4.856, 8.009], [10.118, 4.252, 8.333]]}}, "structure_relaxed_by_dft": {"cubic_cell_side_angstrom": 10.227, "positions_angstrom": {"Mg": [[4.844, 6.396, 0.48], [2.182, 1.177, 4.731], [3.724, 1.544, 7.385], [4.557, 7.912, 7.643], [8.098, 6.535, 9.285], [1.426, 2.177, 1.471], [9.349, 4.243, 1.451], [7.226, 6.681, 2.005], [7.45, 9.702, 7.593]], "O": [[5.856, 3.882, 4.986], [3.971, 1.932, 5.185], [0.437, 8.529, 9.57], [8.327, 4.765, 5.227], [9.905, 6.858, 4.877], [5.675, 9.141, 4.072], [8.706, 7.453, 0.773], [0.689, 8.742, 1.963], [6.213, 5.951, 9.276], [3.406, 4.334, 4.383], [8.56, 8.076, 8.078], [4.634, 6.015, 7.088], [7.532, 0.704, 0.779], [8.528, 0.783, 3.197], [0.069, 5.61, 7.133], [9.838, 2.627, 7.492], [6.984, 3.986, 7.294], [7.582, 3.019, 2.158], [9.742, 2.166, 1.223], [9.076, 4.791, 9.682], [6.14, 8.492, 6.63], [2.117, 6.333, 5.458], [6.026, 5.044, 1.573], [8.693, 5.644, 2.804], [2.759, 2.314, 0.128], [2.552, 6.146, 2.755], [4.959, 2.863, 2.787], [5.848, 2.636, 0.291], [2.601, 9.746, 0.544], [7.402, 7.238, 4.436], [3.266, 8.874, 2.966], [3.218, 5.007, 0.427], [4.386, 6.925, 4.301], [0.828, 8.084, 6.955], [7.902, 9.763, 5.429], [1.831, 0.775, 2.832], [1.108, 4.099, 1.863], [10.082, 1.054, 5.311], [4.168, 7.908, 9.599], [0.953, 6.439, 0.734], [6.579, 0.902, 8.51], [5.077, 0.075, 0.295], [3.774, 9.968, 8.208], [1.87, 1.309, 6.715], [7.73, 2.152, 5.405], [4.102, 3.528, 8.43], [9.822, 0.049, 7.73], [1.567, 4.129, 8.9], [5.469, 7.599, 1.945]], "Si": [[6.742, 8.578, 5.15], [3.125, 5.914, 4.265], [0.286, 1.295, 6.915], [0.066, 7.809, 0.765], [3.877, 9.502, 9.767], [4.69, 8.139, 3.229], [8.537, 0.908, 4.782], [2.105, 9.582, 2.068], [6.041, 3.454, 1.695], [8.604, 6.08, 4.336], [2.962, 3.671, 9.602], [8.379, 1.602, 1.798], [10.055, 8.687, 8.099], [6.247, 1.092, 10.055], [0.695, 6.692, 6.117], [7.257, 3.673, 5.743], [4.559, 3.182, 4.339], [1.935, 5.398, 1.468]], "Ti": [[5.493, 4.865, 8.016], [10.126, 4.252, 8.329]]}}, "run_times": ["a learned potential's quench at 7 K/ps in LAMMPS, 4 melts to a run, 4 runs (398 to 401 atoms): 3,103 to 3,426 s each on 4 vCPUs (AMD EPYC).", "a learned potential's quench of 6 small cells in LAMMPS (78 atoms): 155 s on 4 vCPUs (AMD EPYC).", "r²SCAN relaxation, 6 runs (78 atoms): 21 to 88 s each on 16 vCPUs (AMD EPYC, Intel Xeon).", "r²SCAN single point, 6 runs (78 atoms): 5 to 12 s each on 16 vCPUs (AMD EPYC, Intel Xeon).", "HSE06 single point, 6 runs (78 atoms): 14 to 20 s each on 16 vCPUs (AMD EPYC, Intel Xeon)."]}